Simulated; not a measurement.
{"formula": "Ca5InSi2", "space_group": "I4/mcm", "property": "magnetic ground state among collinear orders", "method": {"name": "r²SCAN", "program": "dft", "known_error": "On metals with no moment on V to Ni or in an f shell in our tests, it told rightly whether a magnet has a net moment or is an antiferromagnet in 4 of 7, gave moments to 7 of 18 that have no magnetic order, and made weak magnets' moments several times too large. Its competing phases and elements may have used any of our builds. Put on one zero, their energies agreed within 0.13 meV per atom in nine of ten, but about one magnetic run in fifty ended in another state."}, "notes": ["The moments are spins alone, and a site's is that within a sphere whose radius is about 0.4 of its atom's shortest bond."], "caution": "Some of these results are doubtful; see the notes after them.", "values": {"magnetic_order": "antiferromagnetic", "kind_of_order_is_decided_in_this_method": true, "net_moment_μB_per_formula_unit": 0.0, "site_moments_μB": {"In": [0.25, -0.25]}, "list_of_orders": [{"order": "the ground state's order (spins opposed in all of the In–In pairs at 7.64 Å)", "energy_meV_per_magnetic_atom": -17.0}, {"order": "parallel spins", "energy_meV_per_magnetic_atom": 0}, {"order": "no moments", "energy_meV_per_magnetic_atom": 19.6}]}, "structure": {"cell": {"a": 7.789, "c": 15.277}, "sites": [["Ca", "4c", 0, 0, 0], ["Ca", "16l", 0.1771, 0.6771, 0.1355], ["In", "4a", 0, 0, 0.25], ["Si", "8h", 0.3895, 0.8895, 0]], "relaxed_in": "r²SCAN", "starting_structure": "a guess, made by putting other elements into another crystal's structure, and relaxing or resizing it with learned potentials"}, "ground_state": {"method": "r²SCAN", "program": "dft", "energy_above_hull_meV_per_atom": 0}, "notes_on_the_results": {"notes": ["By their coarse meshes of k-points, the list's energies can be several meV off.", "Spins are parallel out to 5.51 Å, and opposed in all of the In–In pairs at 7.64 Å and in none at 7.79 Å. The spins form alternating (001) layers, 7.6 Å apart. DFT often gives a metal weak moments that the real one lacks, so this one's may not be real.", "This is the lowest state found from eight collinear starts. The list's distances and energies, per In, are from rougher runs with fewer k-points, on the structure relaxed from parallel spins. With the full k-points, and relaxed only where that promised a gain, this state lies 17.2 meV per In below parallel spins. Relaxing this order promised next to no gain, so its structure is the one to which the parallel start relaxed."]}}